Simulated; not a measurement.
{"material": "amorphous Ge₁₆Ga₁₀Te₇₄", "family": "chalcogenide glasses", "design": {"Ge": 16, "As": 0, "Sb": 0, "Si": 0, "Ga": 10, "chalcogens": {"Te": 100}}, "nominal_atomic_percent": {"Ge": 16, "Ga": 10, "Te": 74.0}, "method": "One small cell of this glass, which a learned potential quenched from the melt. r²SCAN-D3 in the DFT code relaxed the atoms without spin, in a cell whose volume the potential had set, and HSE06 was run on the result. A gap lies between a cell's highest filled and lowest empty levels at Γ. The gap without tail states leaves about four orbitals per hundred atoms out of each band. The formation energy is from the elements' crystals, with no correction. The quench is many orders of magnitude faster than any real melt's, and the glass has no hydrogen or pores, so a deposited film may be denser or lighter. This composition may crystallise or unmix when it is really melted. In tests r²SCAN-D3 lowered the potential's resting cells by 20 to 75 meV/atom, so the potential's structures are approximate.", "check_against_measurements": "None of these values has been checked against measurements.", "atoms_in_the_cell": {"Ga": 8, "Ge": 13, "Te": 60}, "shows_crystalline_order": false, "formation_energy_ev_per_atom": -0.024, "r2scan_gap_ev": 0.308, "r2scan_gap_without_tail_states_ev": 0.921, "hse06_gap_ev": 0.539, "hse06_gap_without_tail_states_ev": 1.271, "relaxation": {"converged": true, "steps": 13, "energy_change_ev": -2.392, "largest_force_left_ev_per_angstrom": 0.059}, "structure_from_the_learned_potential": {"cubic_cell_side_angstrom": 14.164, "positions_angstrom": {"Ga": [[6.352, 6.579, 12.137], [2.634, 7.138, 13.047], [4.608, 1.612, 0.778], [2.096, 3.816, 5.546], [7.863, 10.902, 0.538], [13.007, 7.113, 0.576], [9.44, 8.283, 13.496], [8.014, 9.645, 6.139]], "Ge": [[11.064, 7.752, 7.443], [9.549, 14.152, 13.555], [1.935, 9.649, 2.03], [3.884, 9.122, 5.583], [5.915, 12.618, 6.394], [11.813, 0.798, 10.872], [0.797, 1.646, 12.528], [7.943, 5.784, 5.498], [0.602, 9.333, 8.085], [4.372, 10.728, 12.669], [5.38, 3.963, 3.679], [11.899, 10.579, 1.667], [6.517, 1.804, 4.183]], "Te": [[2.06, 11.369, 8.753], [6.543, 12.043, 8.887], [5.623, 0.014, 2.576], [3.507, 11.745, 5.703], [0.176, 8.248, 10.485], [2.212, 1.618, 4.157], [11.225, 12.753, 12.142], [0.146, 0.435, 10.022], [0.426, 5.426, 4.249], [9.808, 7.901, 5.113], [8.715, 5.883, 12.911], [1.272, 3.583, 8.028], [5.913, 1.067, 6.593], [12.636, 1.463, 5.882], [11.953, 8.814, 13.052], [1.832, 7.715, 6.492], [8.759, 8.786, 1.773], [11.463, 11.829, 4.092], [4.079, 13.075, 11.422], [1.495, 12.268, 2.645], [3.38, 2.284, 9.248], [12.815, 5.811, 7.434], [13.698, 8.613, 2.67], [9.72, 3.685, 5.729], [3.963, 8.31, 3.099], [7.489, 11.627, 4.561], [2.584, 3.436, 11.654], [2.83, 14.111, 13.711], [12.995, 5.75, 10.196], [0.682, 5.568, 13.747], [4.442, 4.886, 5.902], [7.276, 3.46, 9.365], [1.957, 9.686, 13.488], [3.395, 3.677, 1.918], [6.474, 2.634, 13.412], [0.924, 0.21, 6.227], [13.642, 12.443, 0.735], [11.162, 5.667, 1.791], [5.975, 9.089, 11.205], [9.108, 1.912, 3.742], [12.045, 3.017, 12.321], [13.982, 11.332, 5.05], [12.991, 3.81, 2.682], [9.731, 4.73, 9.512], [9.216, 7.466, 9.273], [11.084, 13.674, 7.11], [10.653, 2.123, 0.359], [4.818, 6.312, 0.037], [5.309, 11.181, 0.884], [9.178, 12.888, 1.605], [2.906, 7.288, 10.422], [10.009, 1.188, 9.022], [8.393, 10.395, 12.123], [7.275, 0.267, 12.313], [12.302, 10.068, 7.553], [5.947, 8.242, 6.927], [8.981, 10.886, 8.293], [0.226, 11.874, 10.813], [7.197, 5.626, 2.922], [5.473, 5.49, 9.924]]}}, "structure_relaxed_by_dft": {"cubic_cell_side_angstrom": 14.164, "positions_angstrom": {"Ga": [[6.428, 6.515, 12.205], [2.83, 6.994, 13.126], [4.727, 1.564, 0.709], [1.956, 3.741, 5.403], [7.842, 10.936, 0.612], [12.988, 7.225, 0.481], [9.522, 8.402, 13.402], [8.076, 9.618, 6.157]], "Ge": [[11.15, 7.819, 7.196], [9.598, 0.193, 13.785], [1.962, 9.592, 2.151], [3.934, 9.256, 5.654], [6.079, 12.66, 6.236], [11.792, 0.705, 10.918], [0.573, 1.708, 12.846], [8.034, 5.864, 5.608], [0.561, 9.132, 8.391], [4.421, 10.661, 12.938], [5.382, 4.022, 3.812], [11.754, 10.659, 1.587], [6.455, 1.788, 4.059]], "Te": [[1.904, 11.268, 8.995], [6.465, 11.878, 8.701], [5.522, 14.11, 2.56], [3.604, 11.863, 5.666], [0.399, 7.742, 10.652], [2.081, 1.742, 3.74], [11.269, 12.838, 12.467], [0.231, 0.299, 10.458], [0.423, 5.568, 4.276], [9.842, 7.985, 4.938], [8.932, 6.062, 12.56], [0.886, 2.773, 7.667], [6.097, 1.058, 6.543], [12.397, 1.35, 5.463], [12.035, 8.971, 12.95], [1.825, 7.886, 6.498], [8.789, 8.784, 1.703], [11.556, 11.874, 4.12], [4.084, 12.9, 11.571], [1.516, 12.237, 2.615], [3.158, 2.517, 9.207], [12.964, 5.876, 7.245], [13.685, 8.726, 2.6], [9.634, 3.64, 5.505], [3.996, 8.267, 3.228], [7.64, 11.567, 4.503], [1.918, 3.588, 11.44], [2.856, 0.01, 13.679], [12.526, 5.706, 10.008], [0.698, 5.652, 13.74], [4.28, 4.741, 6.026], [7.742, 3.566, 9.955], [2.058, 9.574, 13.632], [3.425, 3.577, 1.993], [6.447, 2.675, 13.303], [0.541, 0.084, 6.301], [13.632, 12.581, 0.768], [11.329, 5.645, 1.792], [5.891, 9.116, 11.298], [9.005, 1.894, 3.471], [11.897, 2.967, 12.237], [14.109, 11.509, 5.003], [13.182, 3.778, 2.671], [9.927, 4.718, 8.736], [9.318, 7.537, 9.062], [10.779, 13.709, 6.857], [10.462, 2.494, 0.469], [4.966, 6.242, 0.153], [5.311, 11.14, 1.084], [9.306, 12.839, 1.672], [3.23, 7.395, 10.523], [10.013, 1.011, 9.046], [8.277, 10.564, 12.171], [7.424, 0.291, 12.376], [12.362, 10.096, 7.739], [5.96, 8.269, 6.956], [9.009, 10.848, 8.388], [0.167, 11.759, 11.115], [7.058, 5.846, 3.084], [5.654, 5.35, 9.951]]}}, "run_times": ["a learned potential's quench at 0.5 K/ps in LAMMPS, 4 melts to a run, 4 runs (400 atoms): 4,257 to 4,960 s each on 4 vCPUs (AMD EPYC, Intel Xeon).", "a learned potential's quench of 6 small cells in LAMMPS (81 atoms): 160 s on 4 vCPUs (Intel Xeon).", "r²SCAN-D3 relaxation, 6 runs (80 to 81 atoms): 181 to 369 s each on 16 vCPUs (AMD EPYC, Intel Xeon).", "r²SCAN-D3 single point, 6 runs (80 to 81 atoms): 10 to 20 s each on 16 vCPUs (AMD EPYC, Intel Xeon).", "HSE06 single point, 6 runs (80 to 81 atoms): 30 to 49 s each on 16 vCPUs (AMD EPYC, Intel Xeon)."]}